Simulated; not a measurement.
{"material": "P6₃/mmc MoS₂(0001) on P-1 Nb₂Se₉(010)", "family": "junctions of semiconductors and insulators", "design": {"substrate": "Nb2Se9", "film": "MoS2", "fit": 1}, "method": "One abrupt interface between two stoichiometric slabs in vacuum, at 0 K, with the film strained to the substrate. Indices are on the axes of each space group's standard setting. Each crystal was relaxed beforehand in r²SCAN+rVV10 in VASP. The learned potential PET-MAD ranked its faces and endings, and with D3 chose the arrangement, and but for magnetic metals and some other magnets set the film's thinning and inner displacements and each slab's far face, which DFT holds as they are. r²SCAN+rVV10 in our DFT code (PAW, 480 eV, dipole correction) relaxed up to 6 Å on each side of the interface, and the same atoms of each slab alone, for up to three pairs of endings. The values are those of the pair with the highest work of separation less the cost of its two cuts, which is the potential's less what the bare slabs gain in DFT. Band edges are those of the unstrained bulk crystals in HSE06, plus any spin–orbit shift from r²SCAN in VASP, lined up by the atoms' potentials in each slab's middle, and followed to the interface along any field there.", "check_against_measurements": {"summary": "The valence offsets were compared with published measurements on 103 pairs, whatever face was measured, and the conduction offsets on 40, many of them derived from measured gaps. They were 0.91 and 0.93 eV off (root mean square). Half of the valence offsets were within 0.38 eV, but 19 missed by over 1 eV, and the worst by 3.9 eV. Sorted afterwards, those with a face that is said to be made neutral by a partly filled plane, or with a warning of a field, did no better than predicting no change, and those with a gap of over 6 eV were about 1.2 eV off. The work and the dipole are unchecked. About a fifth of the library was added after this comparison: most of its magnets, ordered alloys and semimetals, every crystal of over 24 atoms, and those with Pr, Nd or a noble gas.", "properties": {"valence offset": {"bar": "missed, with a mean error in a change of 0.92 eV, against a bar of 0.35 and 1.76 for predicting no change", "least_change_taken_as_resolved": "0.95 eV"}, "conduction offset": {"bar": "missed, with a mean error in a change of 0.70 eV, against a bar of 0.35 and 1.42 for predicting no change", "least_change_taken_as_resolved": "0.95 eV"}}}, "warnings": ["Nothing tests how far the two crystals would react in time, or whether this interface could be grown. Other faces, endings or oxygen contents can give very different values."], "caution": "Some of these results are doubtful; see the notes after them.", "substrate": {"formula": "Nb2Se9", "space_group": "P-1", "lattice_lengths_A": [8.204, 8.385, 8.469], "face": "(010)", "cells_in_the_ending": 1, "outer_planes_before_relaxing": "Se, Se at 0.6 Å, NbSe at 1.0 Å, Se₄ at 2.4 Å", "on_the_relaxed_bare_face": "each element's outermost atom lies at a depth of 0.0 Å for Se and 1.6 Å for Nb", "hse06_gap_eV": 1.49, "r2scan_rvv10_gap_without_spin_orbit_coupling_eV": 0.92, "spin_orbit_coupling_included": true, "bare_ionisation_energy_eV": 5.81, "bare_electron_affinity_eV": 4.32}, "film": {"formula": "MoS2", "space_group": "P6_3/mmc", "lattice_lengths_A": [3.175, 3.175, 12.402], "face": "(0001)", "cells_in_the_ending": 1, "outer_planes_before_relaxing": "S, Mo at 1.6 Å", "on_the_relaxed_bare_face": "each element's outermost atom lies at a depth of 0.0 Å for S and 1.6 Å for Mo", "note": "The lattice lengths are the unstrained crystal's, and the bare levels the strained film's.", "hse06_gap_eV": 1.45, "r2scan_rvv10_gap_without_spin_orbit_coupling_eV": 1.01, "spin_orbit_coupling_included": true, "bare_ionisation_energy_eV": 5.7, "bare_electron_affinity_eV": 4.25}, "fit": "8 cells of MoS₂(0001) on 1 of Nb₂Se₉(010), with [14-50] along [100], in 69.3 Å² and 162 atoms; the film is strained by +3.5% and −4.1% in the plane and +1.0% along its normal", "values": {"valence_offset_eV": 0.23, "conduction_offset_eV": 0.18, "work_of_separation_J_per_m2": 0.23, "shortest_distance_across_A": 3.25, "interface_dipole_eV": 0.11, "alignment": "staggered (type II), with the lower conduction edge in Nb₂Se₉ and the higher valence edge in MoS₂"}, "standard_errors": {}, "definitions": {"valence_offset_eV": "The film's valence edge less the substrate's.", "conduction_offset_eV": "The film's conduction edge less the substrate's.", "work_of_separation_J_per_m2": "The energy to part the interface into two relaxed slabs, with the film still strained.", "shortest_distance_across_A": "The shortest distance between an atom of the substrate and one of the film.", "interface_dipole_eV": "How far joining raises the film's levels against the substrate's, from where a common vacuum level puts them."}, "search": ["the learned potential PET-MAD, with D3's dispersion, relaxed 32 placings, and has a work of separation of 0.26 J/m² for this one", "Nb₂Se₉ ends, before relaxing and in one cell of its face, in Se, Se at 0.6 Å, NbSe at 1.0 Å, Se₄ at 2.4 Å", "MoS₂ ends, before relaxing and in one cell of its face, in S, Mo at 1.6 Å"], "other_endings": [], "bonding": "shortest distance across 3.25 Å (S–Se, the film's atom first); contacts within 1.17 times their covalent radii and 0.7 Å of both atoms' shortest: none", "structure": {"cell_A": [[8.204, 0.0, 0.0], [0.635, 8.445, 0.0], [0.0, 0.0, 64.0]], "symbols": "Se Se Nb Se Se Se Se Se Nb Se Se Se Se Nb Se Se Se Se Se Nb Se Se Se Se Nb Se Se Se Se Se Nb Se Se Se Se Nb Se Se Se Se Se Nb Se Se Se Se Nb Se Se Se Se Se Nb Se Se Se Se Nb Se Se Se Se Se Nb Se Se S Mo S S Mo S S Mo S S Mo S S Mo S S Mo S S Mo S S Mo S S Mo S S Mo S S Mo S S Mo S S Mo S S Mo S S Mo S S Mo S S Mo S S Mo S S Mo S S Mo S S Mo S S Mo S S Mo S S Mo S S Mo S S Mo S S Mo S S Mo S S Mo S S Mo S S Mo S S Mo S", "substrate_atoms": 66, "positions_from_the_learned_potential_A": [[5.92, 2.76, 7.71], [3.92, 5.5, 8.5], [6.36, 4.61, 9.36], [7.97, 2.73, 8.81], [6.46, 7.17, 9.61], [3.44, 0.72, 10.3], [2.56, 4.49, 10.15], [2.05, 7.99, 10.22], [4.15, 6.57, 10.93], [8.48, 5.78, 10.22], [5.46, 4.1, 11.51], [1.07, 2.54, 12.4], [6.91, 1.44, 12.49], [2.35, 0.2, 12.6], [5.19, 7.36, 13.29], [3.54, 2.41, 13.36], [3.22, 6.12, 13.37], [8.7, 8.07, 13.48], [7.02, 4.42, 14.62], [8.13, 2.04, 14.76], [2.5, 1.21, 15.11], [0.85, 4.33, 15.73], [6.04, 1.08, 16.07], [4.39, 4.2, 16.69], [6.97, 3.37, 17.05], [8.08, 0.99, 17.19], [7.03, 5.79, 18.32], [4.3, 7.73, 18.44], [3.35, 3.0, 18.44], [2.34, 6.49, 18.52], [4.53, 5.22, 19.23], [8.23, 3.97, 19.28], [5.81, 2.86, 19.42], [1.4, 1.2, 20.66], [7.2, 0.09, 20.79], [3.32, 7.29, 20.84], [5.51, 6.01, 21.56], [3.87, 1.06, 21.63], [3.55, 4.77, 21.64], [0.82, 6.71, 21.75], [7.35, 3.07, 22.89], [0.25, 0.69, 23.03], [3.46, 8.3, 23.38], [1.18, 2.98, 24.0], [7.0, 8.17, 24.34], [4.72, 2.85, 24.96], [7.3, 2.02, 25.31], [0.84, 8.08, 25.46], [7.36, 4.44, 26.59], [4.63, 6.38, 26.71], [3.67, 1.64, 26.71], [2.67, 5.15, 26.94], [4.89, 3.86, 27.49], [0.32, 2.63, 27.58], [6.17, 1.52, 27.67], [2.41, 8.34, 28.49], [7.7, 6.71, 30.13], [3.79, 5.97, 29.21], [5.89, 4.54, 29.86], [5.41, 8.07, 29.85], [3.86, 3.36, 29.82], [1.56, 5.43, 30.73], [7.49, 1.39, 31.13], [1.61, 8.01, 30.7], [4.06, 7.19, 31.56], [1.48, 1.79, 31.81], [8.11, 8.33, 56.29], [6.24, 1.29, 54.73], [8.11, 8.33, 53.17], [6.27, 1.3, 50.12], [8.14, 8.34, 48.56], [6.27, 1.3, 47.0], [8.15, 8.35, 43.86], [6.27, 1.3, 42.3], [8.15, 8.35, 40.74], [7.91, 1.68, 37.7], [0.95, 0.28, 36.14], [7.9, 1.68, 34.6], [6.69, 3.05, 56.29], [5.45, 4.46, 54.73], [6.69, 3.06, 53.17], [5.48, 4.47, 50.12], [6.72, 3.06, 48.56], [5.48, 4.47, 47.0], [6.73, 3.07, 43.86], [5.48, 4.47, 42.3], [6.73, 3.07, 40.74], [7.12, 4.85, 37.69], [8.36, 3.44, 36.14], [7.12, 4.84, 34.57], [2.91, 7.28, 56.29], [1.03, 0.24, 54.73], [2.9, 7.28, 53.17], [1.06, 0.24, 50.12], [2.94, 7.29, 48.56], [1.06, 0.24, 47.0], [2.94, 7.29, 43.86], [1.07, 0.25, 42.3], [2.94, 7.29, 40.74], [2.7, 0.62, 37.71], [4.58, 7.66, 36.15], [2.71, 0.62, 34.6], [1.48, 2.0, 56.29], [8.45, 3.4, 54.73], [1.48, 2.0, 53.17], [0.27, 3.41, 50.12], [1.52, 2.01, 48.56], [0.28, 3.41, 47.0], [1.52, 2.01, 43.86], [0.28, 3.41, 42.3], [1.52, 2.01, 40.74], [1.91, 3.79, 37.7], [3.16, 2.39, 36.15], [1.92, 3.8, 34.59], [0.7, 5.17, 56.29], [7.66, 6.57, 54.73], [0.69, 5.17, 53.17], [7.69, 6.58, 50.12], [0.73, 5.18, 48.56], [7.69, 6.58, 47.0], [0.73, 5.18, 43.86], [7.69, 6.58, 42.3], [0.73, 5.18, 40.74], [1.12, 6.96, 37.69], [2.37, 5.56, 36.14], [1.13, 6.97, 34.57], [4.48, 0.94, 56.29], [3.24, 2.35, 54.73], [4.48, 0.94, 53.17], [3.27, 2.36, 50.12], [4.51, 0.95, 48.56], [3.27, 2.35, 47.0], [4.52, 0.96, 43.86], [3.28, 2.36, 42.3], [4.52, 0.96, 40.74], [4.91, 2.74, 37.7], [6.15, 1.33, 36.15], [4.91, 2.73, 34.58], [3.69, 4.11, 56.29], [2.45, 5.52, 54.73], [3.69, 4.11, 53.17], [2.48, 5.52, 50.12], [3.72, 4.12, 48.56], [2.49, 5.52, 47.0], [3.73, 4.12, 43.86], [2.49, 5.53, 42.3], [3.73, 4.12, 40.74], [4.12, 5.9, 37.7], [5.37, 4.49, 36.14], [4.12, 5.89, 34.59], [5.9, 6.22, 56.29], [4.66, 7.63, 54.73], [5.9, 6.22, 53.17], [4.69, 7.63, 50.12], [5.93, 6.23, 48.56], [4.69, 7.63, 47.0], [5.94, 6.23, 43.86], [4.7, 7.64, 42.3], [5.94, 6.24, 40.74], [6.34, 8.01, 37.7], [7.58, 6.61, 36.13], [6.33, 8.02, 34.58]], "relaxed_positions_A": [[5.92, 2.76, 7.71], [3.92, 5.5, 8.5], [6.36, 4.61, 9.36], [7.97, 2.73, 8.81], [6.46, 7.17, 9.61], [3.44, 0.72, 10.3], [2.56, 4.49, 10.15], [2.05, 7.99, 10.22], [4.15, 6.57, 10.93], [8.48, 5.78, 10.22], [5.46, 4.1, 11.51], [1.07, 2.54, 12.4], [6.91, 1.44, 12.49], [2.35, 0.2, 12.6], [5.19, 7.36, 13.29], [3.54, 2.41, 13.36], [3.22, 6.12, 13.37], [8.7, 8.07, 13.48], [7.02, 4.42, 14.62], [8.13, 2.04, 14.76], [2.5, 1.21, 15.11], [0.85, 4.33, 15.73], [6.04, 1.08, 16.07], [4.39, 4.2, 16.69], [6.97, 3.37, 17.05], [8.08, 0.99, 17.19], [7.03, 5.79, 18.32], [4.3, 7.73, 18.44], [3.35, 3.0, 18.44], [2.34, 6.49, 18.52], [4.53, 5.22, 19.23], [8.23, 3.97, 19.28], [5.81, 2.86, 19.42], [1.4, 1.2, 20.66], [7.2, 0.09, 20.79], [3.32, 7.29, 20.84], [5.51, 6.01, 21.56], [3.87, 1.06, 21.63], [3.55, 4.77, 21.64], [0.82, 6.71, 21.75], [7.35, 3.07, 22.89], [0.25, 0.69, 23.03], [3.46, 8.3, 23.38], [1.18, 2.98, 24.0], [7.0, 8.17, 24.34], [4.72, 2.85, 24.96], [7.3, 2.02, 25.31], [0.84, 8.08, 25.46], [7.36, 4.44, 26.59], [4.63, 6.38, 26.71], [3.67, 1.64, 26.71], [2.65, 5.16, 26.93], [4.89, 3.84, 27.46], [0.34, 2.62, 27.55], [6.16, 1.51, 27.68], [2.37, 8.31, 28.48], [7.58, 6.79, 30.21], [3.75, 6.05, 29.22], [5.84, 4.57, 29.85], [5.39, 8.13, 29.93], [3.8, 3.4, 29.75], [1.56, 5.47, 30.75], [7.54, 1.54, 31.09], [1.54, 8.03, 30.69], [3.96, 7.19, 31.57], [1.5, 1.76, 31.87], [8.2, 8.3, 56.46], [6.32, 1.26, 54.9], [8.2, 8.3, 53.34], [6.35, 1.26, 50.28], [8.23, 8.31, 48.72], [6.36, 1.26, 47.16], [8.24, 8.31, 44.02], [6.36, 1.27, 42.47], [8.23, 8.31, 40.91], [7.92, 1.67, 37.75], [0.95, 0.27, 36.19], [7.91, 1.66, 34.65], [6.78, 3.02, 56.46], [5.54, 4.42, 54.9], [6.77, 3.02, 53.34], [5.57, 4.43, 50.28], [6.81, 3.03, 48.72], [5.57, 4.43, 47.16], [6.81, 3.03, 44.02], [5.57, 4.43, 42.47], [6.81, 3.03, 40.91], [7.13, 4.83, 37.74], [8.37, 3.43, 36.19], [7.13, 4.83, 34.62], [2.99, 7.24, 56.46], [1.12, 0.2, 54.9], [2.99, 7.24, 53.34], [1.15, 0.21, 50.28], [3.02, 7.25, 48.72], [1.15, 0.21, 47.16], [3.03, 7.25, 44.02], [1.15, 0.21, 42.47], [3.03, 7.26, 40.91], [2.71, 0.61, 37.75], [4.59, 7.65, 36.2], [2.72, 0.61, 34.65], [1.57, 1.96, 56.46], [8.53, 3.37, 54.9], [1.57, 1.96, 53.34], [0.36, 3.38, 50.28], [1.6, 1.97, 48.72], [0.36, 3.37, 47.16], [1.61, 1.98, 44.02], [0.36, 3.38, 42.47], [1.61, 1.98, 40.91], [1.92, 3.78, 37.75], [3.16, 2.38, 36.19], [1.93, 3.78, 34.64], [0.78, 5.13, 56.46], [7.75, 6.54, 54.9], [0.78, 5.13, 53.34], [7.78, 6.54, 50.28], [0.81, 5.14, 48.72], [7.78, 6.54, 47.16], [0.82, 5.14, 44.02], [7.78, 6.55, 42.47], [0.82, 5.14, 40.91], [1.13, 6.95, 37.74], [2.37, 5.54, 36.2], [1.14, 6.95, 34.62], [4.57, 0.91, 56.46], [3.33, 2.31, 54.9], [4.57, 0.91, 53.34], [3.36, 2.32, 50.28], [4.6, 0.92, 48.72], [3.36, 2.32, 47.16], [4.6, 0.92, 44.02], [3.36, 2.32, 42.47], [4.6, 0.92, 40.91], [4.92, 2.72, 37.75], [6.15, 1.32, 36.2], [4.92, 2.72, 34.63], [3.78, 4.07, 56.46], [2.54, 5.48, 54.9], [3.78, 4.08, 53.34], [2.57, 5.49, 50.28], [3.81, 4.08, 48.72], [2.57, 5.49, 47.16], [3.82, 4.09, 44.02], [2.57, 5.49, 42.47], [3.81, 4.09, 40.91], [4.13, 5.88, 37.75], [5.38, 4.48, 36.19], [4.13, 5.88, 34.65], [5.99, 6.19, 56.46], [4.75, 7.59, 54.9], [5.99, 6.19, 53.34], [4.78, 7.6, 50.28], [6.02, 6.2, 48.72], [4.78, 7.6, 47.16], [6.03, 6.2, 44.02], [4.78, 7.6, 42.47], [6.02, 6.2, 40.91], [6.35, 7.99, 37.75], [7.58, 6.6, 36.18], [6.34, 8.0, 34.63]], "largest_force_eV_per_A": 0.083}, "notes_on_the_results": {"warnings": ["Alone, the slab of Nb₂Se₉ has states deep in its gap, as a face that isn't fully reconstructed does. Its bare levels, the dipole and the work may therefore be far from a real surface's, and so may the line-up where the crystals hardly bond.", "The joined cell has next to no gap in r²SCAN, so the offsets depend on how the states there are filled.", "The joined cell has rearranged, moving an atom of Se in Nb₂Se₉ by 1.3 Å and an atom of S in MoS₂ by 1.6 Å, and another search could end elsewhere.", "Alone, the slab of MoS₂ has rearranged, moving an atom of S by 1.7 Å, much as in the joined cell. Its bare levels are that slab's, and the work is measured against it."]}, "run_times": ["structure search with the learned potential PET-MAD and D3 (162 atoms): 203 s on 16 vCPUs (Intel Xeon).", "r²SCAN+rVV10 potentials and edges of a bulk crystal in our DFT code, 2 runs (6 to 22 atoms): 5 to 24 s each on 16 vCPUs (AMD EPYC, Intel Xeon).", "HSE06 band edges of a bulk crystal in our DFT code (22 atoms): 25 s on 60 vCPUs (AMD EPYC).", "HSE06 band edges of a bulk crystal in our DFT code (6 atoms): 6 s on 16 vCPUs (AMD EPYC).", "r²SCAN+rVV10 relaxation of a slab in our DFT code, 3 runs (66 to 162 atoms): 103 to 1,369 s each on 16 vCPUs (Intel Xeon).", "r²SCAN+rVV10 single point of a slab in our DFT code (162 atoms): 335 s on 60 vCPUs (Intel Xeon).", "r²SCAN+rVV10 single point of a slab in our DFT code, 2 runs (66 to 96 atoms): 131 to 223 s each on 16 vCPUs (Intel Xeon)."]}